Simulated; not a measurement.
{"subject": "Segregation of Al to the Σ17 (410)[001] symmetric tilt boundary of Cu (fcc)", "series": ["Guests at the Σ17 (410)[001] symmetric tilt boundary of Cu (fcc), in which the guest changes", "Al at the grain boundaries of Cu (fcc), in which the boundary changes", "Al at the Σ17 (410)[001] symmetric tilt boundary of fcc metals, in which the host changes"], "method": "Plane-wave PAW r²SCAN, at a cutoff of 450 eV, with no spin–orbit coupling, zero-point energy or entropy. The periodic cell has 162 sites and one guest for every 0.79 nm² of the boundary, 9.1 Å from its images. Its size is fixed, and its second boundary, whose atoms are held, is 12.0 Å away. The learned potential PET-MAD proposed forms at the boundary from 24 starts. r²SCAN relaxed 8 of those forms, mostly the likeliest to be lowest. The perfect crystal, in a cell of 108 sites, was searched likewise. The starts had the guest both on sites and in holes, and an atom that it replaces goes to the perfect crystal. A guest beside a vacancy wasn't tried, and a large one may lie lower there. Relaxations ran to 0.015 eV/Å, looser than the program's default, on 4 k-points with a Gaussian smearing of 0.25 eV. Each energy is a single point on 32 k-points, at a smearing of 0.15 eV, with a search for lower electronic states, extrapolated to no smearing. In those the program solves a few k-points and interpolates to the rest, which isn't its default, and the search's trials take a coarser mesh. The other cells' meshes are about as dense. The other methods are such single points on r²SCAN's lowest structures, scaled to their own volume of Cu: PBEsol (360 eV, lengths × 0.9964) and RPBE (360 eV, lengths × 1.0269). Neighbours are an element's atoms up to 1.25 times as far as its nearest. A segregation energy is a form's energy less that of the guest's lowest form in the perfect crystal, so a negative one means that the boundary binds it. Whether the guest would dissolve or precipitate isn't tested.", "known_errors": "In our tests on 14 cases in metals, twice the area moved the lowest segregation energy by 0.04 eV on average (6% of the mean size, and at most 0.20 eV), and the change in the work of separation by 0.05 eV on average (5% of the mean size, and at most 0.39 eV). Harder searches on other potentials found a form over 0.05 eV lower, in the bulk or at the boundary, in none of 40 random cases, and on the faces in 1 of 40.", "lab_check": "This sort missed its lab check, of segregation energies in metals. Differences between guests' enthalpies in one metal were off by 0.43 eV, or 139% of their measured size. The median of three of our higher-energy boundaries stood for a polycrystal. Ours is the lowest site's energy at 0 K, while a measurement is made hot, and averages over many sites.", "clean_boundary": {"method": "r²SCAN", "crystal": "fcc", "sigma": 17, "disorientation_deg": 28.07, "energy_J_m2": 0.984, "excess_volume_A": 0.25, "work_of_separation_J_m2": 2.79, "roomiest_hole_radius_A": 2.03, "roomiest_hole_radius_in_the_bulk_A": 1.79, "repeat_in_coincidence_cells": 1, "found_by": "A search of 1,750 trials on interatomic potentials, ranked by the learned PET-MAD, varied the grains' slide, the boundary's number of atoms and its repeat, at the crystal's composition. r²SCAN relaxed the lowest candidates, and this is the lowest of those that ended soundly, or the simplest that ties with it."}, "in_the_perfect_crystal": [{"form": "in place of Cu", "r²SCAN": {"site_without_the_guest": {"neighbours": "12 Cu at a mean 2.53 Å", "Voronoi_volume_A3": 11.4}, "guest_to_neighbours_A": {"Cu": [2.54, 2.54, 2.54, 2.54, 2.54, 2.54, 2.54, 2.54, 2.54, 2.54, 2.55, 2.55]}, "guest_Voronoi_volume_A3": 11.7, "largest_move_of_the_host_A": 0.02, "guest_Bader_charge_e": 1.75}}], "at_the_boundary": [{"form": "in place of Cu, on the plane (the roomiest site)", "such_places_per_nm2": 3.79, "r²SCAN": {"site_without_the_guest": {"neighbours": "14 Cu at a mean 2.78 Å", "Voronoi_volume_A3": 14.5}, "guest_to_neighbours_A": {"Cu": [2.6, 2.6, 2.65, 2.65, 2.66, 2.66, 2.85, 2.87, 2.89, 2.89, 2.9, 2.91, 2.95, 2.97]}, "guest_Voronoi_volume_A3": 14.7, "largest_move_of_the_host_A": 0.03, "guest_Bader_charge_e": 1.33, "segregation_energy_eV": -0.16}}, {"form": "in place of Cu, on the plane", "such_places_per_nm2": 3.79, "r²SCAN": {"site_without_the_guest": {"neighbours": "12 Cu at a mean 2.58 Å", "Voronoi_volume_A3": 12.3}, "guest_to_neighbours_A": {"Cu": [2.56, 2.56, 2.58, 2.58, 2.59, 2.59, 2.61, 2.62, 2.62, 2.62, 2.68, 2.68]}, "guest_Voronoi_volume_A3": 12.6, "largest_move_of_the_host_A": 0.05, "guest_Bader_charge_e": 1.54, "segregation_energy_eV": -0.07}}, {"form": "in place of Cu, 2.7 Å from the plane", "such_places_per_nm2": 7.59, "r²SCAN": {"site_without_the_guest": {"neighbours": "12 Cu at a mean 2.55 Å", "Voronoi_volume_A3": 11.6}, "guest_to_neighbours_A": {"Cu": [2.45, 2.46, 2.5, 2.52, 2.53, 2.53, 2.54, 2.55, 2.61, 2.62, 2.62, 2.89]}, "guest_Voronoi_volume_A3": 11.9, "largest_move_of_the_host_A": 0.08, "guest_Bader_charge_e": 1.75, "segregation_energy_eV": 0.01}}, {"form": "in place of Cu, 2.2 Å from the plane", "such_places_per_nm2": 7.59, "r²SCAN": {"site_without_the_guest": {"neighbours": "12 Cu at a mean 2.58 Å", "Voronoi_volume_A3": 11.9}, "guest_to_neighbours_A": {"Cu": [2.39, 2.46, 2.46, 2.55, 2.55, 2.55, 2.57, 2.62, 2.62, 2.64, 2.87, 2.88]}, "guest_Voronoi_volume_A3": 12.2, "largest_move_of_the_host_A": 0.04, "guest_Bader_charge_e": 1.68, "segregation_energy_eV": 0.02}}, {"form": "in place of Cu, 1.9 Å from the plane", "such_places_per_nm2": 7.59, "r²SCAN": {"site_without_the_guest": {"neighbours": "12 Cu at a mean 2.56 Å", "Voronoi_volume_A3": 11.7}, "guest_to_neighbours_A": {"Cu": [2.39, 2.45, 2.45, 2.5, 2.59, 2.6, 2.6, 2.6, 2.62, 2.62, 2.66, 2.85]}, "guest_Voronoi_volume_A3": 12.0, "largest_move_of_the_host_A": 0.06, "guest_Bader_charge_e": 1.71, "segregation_energy_eV": 0.04}}, {"form": "in place of Cu, 1.1 Å from the plane", "such_places_per_nm2": 7.59, "r²SCAN": {"site_without_the_guest": {"neighbours": "10 Cu at a mean 2.48 Å", "Voronoi_volume_A3": 11.9}, "guest_to_neighbours_A": {"Cu": [2.32, 2.4, 2.45, 2.45, 2.46, 2.52, 2.59, 2.59, 2.68, 2.68]}, "guest_Voronoi_volume_A3": 12.3, "largest_move_of_the_host_A": 0.1, "guest_Bader_charge_e": 1.7, "segregation_energy_eV": 0.04}}, {"form": "in place of Cu, on the plane (the tightest site)", "such_places_per_nm2": 3.79, "r²SCAN": {"site_without_the_guest": {"neighbours": "10 Cu at a mean 2.42 Å", "Voronoi_volume_A3": 10.8}, "guest_to_neighbours_A": {"Cu": [2.39, 2.39, 2.41, 2.41, 2.41, 2.41, 2.46, 2.46, 2.53, 2.54]}, "guest_Voronoi_volume_A3": 11.0, "largest_move_of_the_host_A": 0.04, "guest_Bader_charge_e": 1.81, "segregation_energy_eV": 0.19}}], "lowest_form": {"segregation_energy_eV": {"r²SCAN": -0.16, "PBEsol": -0.23, "RPBE": -0.06}, "agreement": "The methods agree on the sign. In r²SCAN, PBEsol and RPBE the boundary binds the guest. They span 0.17 eV, or 74% of the largest."}, "cohesion": {"method": "The cell is parted at the weakest cut that was found for the clean boundary (others may be as weak) by 13 Å of vacuum, with a dipole correction, and relaxed. The change in the work of separation is the guest's energy on the faces less that in its lowest form at the boundary (Rice and Wang's measure), so a positive one strengthens it and a negative one embrittles it. This is ideal brittle parting, with no plasticity, and it matters only as far as the guest gathers there. r²SCAN relaxed 8 of the potential's forms on the faces.", "lab_check": "This sort passed its lab check, of the sign of a guest's effect on cohesion in metals. Most of those measurements are loose, and the size of the change is unchecked.", "with_the_guest_in_its_lowest_form_on_or_just_under_either_face": {"form": "in place of Cu, 1.0 Å beneath the outermost plane of a face, though open to the vacuum", "r²SCAN": {"site_without_the_guest": {"neighbours": "9 Cu at a mean 2.52 Å"}, "guest_to_neighbours_A": {"Cu": [2.51, 2.51, 2.52, 2.53, 2.54, 2.57, 2.61, 2.61, 2.64]}, "largest_move_of_the_host_A": 0.08, "guest_Bader_charge_e": 1.42, "change_in_work_function_eV": -0.01, "segregation_energy_eV": -0.07}, "change_in_work_of_separation_eV_per_guest": {"r²SCAN": 0.08, "PBEsol": 0.12, "RPBE": 0.1}, "at_this_coverage": {"r²SCAN": {"J_m2": 0.02, "percent_of_the_clean_work": 0.6}}, "agreement": "The methods agree on the sign. In r²SCAN, PBEsol and RPBE it raises the work of separation of the boundary. They span 0.04 eV, or 33% of the largest."}, "with_the_guest_left_where_that_cut_finds_it": {"form": "in place of Cu, 0.7 Å beneath the outermost plane of a face, though open to the vacuum", "r²SCAN": {"site_without_the_guest": {"neighbours": "8 Cu at a mean 2.50 Å"}, "guest_to_neighbours_A": {"Cu": [2.52, 2.52, 2.53, 2.53, 2.56, 2.56, 2.57, 2.58]}, "largest_move_of_the_host_A": 0.06, "guest_Bader_charge_e": 1.3, "change_in_work_function_eV": -0.02, "segregation_energy_eV": -0.07}, "change_in_work_of_separation_eV_per_guest": {"r²SCAN": 0.09, "PBEsol": 0.13, "RPBE": 0.14}, "at_this_coverage": {"r²SCAN": {"J_m2": 0.02, "percent_of_the_clean_work": 0.7}}, "agreement": "The methods agree on the sign. In r²SCAN, PBEsol and RPBE it raises the work of this parting, which isn't the easiest. They span 0.05 eV, or 36% of the largest."}}, "structure": {"about": "The lowest form at the boundary, relaxed in r²SCAN, in Å, from the guest outwards. The boundary is normal to z.", "cell": [[5.363, -7.371, 0.0], [5.363, 7.371, 0.0], [0.0, 0.0, 23.923]], "atoms": "Al 0.00 0.00 0.00; Cu -1.80 -1.87 -0.01; Cu 1.81 -1.87 -0.01; Cu -1.81 1.57 1.15; Cu 1.81 1.57 1.15; Cu -1.80 1.57 -1.17; Cu 1.81 1.57 -1.17; Cu 0.00 -2.18 1.84; Cu 0.00 -2.18 -1.86; Cu 1.80 -0.57 2.19; Cu -1.80 -0.57 2.19; Cu -1.80 -0.57 -2.21; Cu 1.80 -0.57 -2.21; Cu 0.00 1.13 2.73; Cu 0.00 1.13 -2.75; Cu -3.59 -0.01 -0.01; Cu 3.60 -0.01 0.00; Cu 0.00 -3.67 -0.01; Cu 0.00 3.35 1.53; Cu 0.00 3.35 -1.55; Cu -1.78 3.70 -0.01; Cu 1.79 3.70 -0.01; Cu 0.00 -0.98 4.02; Cu 0.00 -0.98 -4.04; Cu -3.58 -2.19 1.85; Cu 3.58 -2.19 1.85; Cu -3.58 -2.19 -1.87; Cu 3.58 -2.19 -1.87; Cu 3.58 1.14 2.74; Cu -3.58 1.14 2.74; Cu 1.79 -4.02 1.52; Cu -1.79 -4.02 1.52; Cu -3.58 1.14 -2.76; Cu -1.79 -4.02 -1.54; Cu 3.58 1.14 -2.76; Cu 1.79 -4.03 -1.54; Cu 1.79 2.95 3.20; Cu -1.79 2.95 3.20; Cu -1.79 2.95 -3.22; Cu 1.79 2.95 -3.22; Cu 1.79 0.74 4.43; Cu -1.79 0.74 4.43; Cu 1.79 -2.68 3.61; Cu -1.79 -2.68 3.61; Cu -1.79 -2.68 -3.63; Cu 1.79 -2.68 -3.63; Cu -1.79 0.74 -4.45; Cu 1.79 0.74 -4.45; Cu 0.00 -4.42 3.20; Cu 0.00 -4.42 -3.22; Cu 3.58 -0.98 4.02; Cu -3.58 -0.98 4.02; Cu -3.58 -0.98 -4.04; Cu 3.58 -0.98 -4.04; Cu 0.00 2.49 4.89; Cu 0.00 2.49 -4.91; Cu 0.00 5.50 -0.01; Cu 0.00 4.69 3.61; Cu 0.00 -5.81 1.15; Cu 0.00 -5.80 -1.16; Cu 0.00 4.69 -3.63; Cu 0.00 0.32 6.18; Cu 0.00 -3.13 5.35; Cu 0.00 0.32 -6.20; Cu 1.79 -1.41 5.77; Cu -1.79 -1.40 5.77; Cu 0.00 -3.13 -5.37; Cu 1.79 -1.40 -5.79; Cu -1.79 -1.40 -5.79; Cu 1.79 4.24 5.35; Cu -1.79 4.24 5.35; Cu 1.79 4.24 -5.37; Cu -1.79 4.24 -5.37; Cu 1.78 -4.88 4.89; Cu -1.79 -4.88 4.89; Cu 1.78 2.05 6.60; Cu -1.79 2.04 6.60; Cu 3.57 0.32 6.18; Cu 0.00 6.80 2.19; Cu 1.79 -4.88 -4.91; Cu -3.58 0.32 6.18; Cu -1.79 -4.88 -4.91; Cu 0.00 6.80 -2.21; Cu 1.78 2.05 -6.62; Cu -1.79 2.04 -6.62; Cu 3.57 0.32 -6.20; Cu -3.58 0.32 -6.20; Cu -0.01 -1.82 7.52; Cu -0.01 -1.82 -7.53; Cu 0.00 -6.63 4.44; Cu 0.00 -6.63 -4.46; Cu 0.00 3.79 7.06; Cu -0.01 3.79 -7.08; Cu 1.78 -3.58 7.06; Cu -1.79 -3.58 7.06; Cu 1.78 -0.11 7.93; Cu 1.78 -3.58 -7.08; Cu -1.79 -3.58 -7.08; Cu -1.79 -0.11 7.93; Cu 1.78 -0.11 -7.95; Cu -1.79 -0.11 -7.95; Cu 0.00 5.97 5.77; Cu 0.00 5.97 -5.79; Cu 0.00 -5.33 6.61; Cu -0.01 1.59 8.34; Cu 0.00 -5.33 -6.62; Cu -0.01 1.59 -8.36; Cu 3.57 -1.83 7.52; Cu -3.58 -1.83 7.52; Cu 3.57 -1.82 -7.54; Cu -3.58 -1.82 -7.54; Cu 3.57 1.59 8.34; Cu -3.58 1.59 8.34; Cu 3.57 1.59 -8.36; Cu -3.58 1.59 -8.36; Cu 1.78 3.34 8.75; Cu -1.79 3.34 8.75; Cu 1.78 3.34 -8.77; Cu -1.79 3.34 -8.77; Cu -0.01 -4.04 8.75; Cu 1.78 -2.22 9.22; Cu -0.01 -4.03 -8.77; Cu -1.80 -2.22 9.22; Cu 1.78 -2.22 -9.24; Cu -1.80 -2.22 -9.24; Cu -0.01 -0.52 9.76; Cu -0.01 -0.52 -9.78; Cu 1.78 1.10 10.10; Cu -1.80 1.10 10.10; Cu 1.78 1.10 -10.12; Cu -1.80 1.10 -10.12; Cu 3.57 -0.52 9.76; Cu -3.58 -0.52 9.76; Cu 3.57 -0.52 -9.78; Cu -3.58 -0.52 -9.78; Cu -0.01 5.15 9.22; Cu -0.01 5.15 -9.24; Cu -0.01 7.26 7.93; Cu -0.01 7.26 -7.95; Cu -0.01 2.94 10.42; Cu -0.01 2.94 -10.44; Cu -0.01 -2.65 10.80; Cu -0.01 -2.65 -10.82; Cu 1.78 -4.43 10.42; Cu -1.80 -4.43 10.42; Cu 1.78 -4.43 -10.44; Cu -1.80 -4.43 -10.44; Cu -0.01 -6.27 10.10; Cu -0.01 -6.27 -10.12; Cu 1.78 4.72 10.80; Cu -1.80 4.72 10.80; Cu 1.78 4.72 -10.82; Cu -1.80 4.72 -10.82; Cu -0.01 0.78 11.95; Cu 1.78 -1.07 11.95; Cu -1.80 -1.07 11.95; Cu 1.78 2.58 11.95; Cu -1.80 2.58 11.95; Cu 3.57 0.78 11.95; Cu -3.58 0.78 11.95; Cu -0.01 -4.79 11.95; Cu -0.01 6.30 11.95"}, "run_times": ["relaxations with the learned potential PET-MAD, which propose the guest's sites, 3 runs (108 to 162 atoms): 100 to 297 s each on 16 vCPUs (Intel Xeon).", "r²SCAN relaxation, 14 runs (108 to 163 atoms): 95 to 363 s each on 8 vCPUs (AMD EPYC, Intel Xeon).", "r²SCAN single point, with a search for lower electronic states, in the DFT code, 8 runs (108 to 162 atoms): 354 to 1,453 s each on 16 vCPUs (AMD EPYC, Intel Xeon).", "r²SCAN single point, with a search for lower electronic states, in the DFT code, 5 runs (108 to 162 atoms): 31 to 88 s each on one H200.", "PBEsol stresses of the perfect crystal, for its lattice, in the DFT code (1 atoms): 4 s on 16 vCPUs (AMD EPYC).", "PBEsol single point, with a search for lower electronic states, in the DFT code, 2 runs (108 atoms): 319 to 424 s each on 8 vCPUs (AMD EPYC).", "RPBE stresses of the perfect crystal, for its lattice, in the DFT code (1 atoms): 5 s on 16 vCPUs (AMD EPYC).", "RPBE single point, with a search for lower electronic states, in the DFT code, 2 runs (108 atoms): 466 to 614 s each on 8 vCPUs (AMD EPYC).", "PBEsol single point, with a search for lower electronic states, in the DFT code, 2 runs (162 atoms): 546 to 807 s each on 16 vCPUs (AMD EPYC).", "RPBE single point, with a search for lower electronic states, in the DFT code, 2 runs (162 atoms): 598 to 647 s each on 16 vCPUs (Intel Xeon).", "r²SCAN relaxation, 4 runs (162 atoms): 11 to 13 s each on one H200.", "r²SCAN relaxation, 6 runs (162 to 163 atoms): 135 to 291 s each on 16 vCPUs (AMD EPYC, Intel Xeon).", "PBEsol single point, with a search for lower electronic states, in the DFT code, 3 runs (162 atoms): 30 to 31 s each on one H200.", "RPBE single point, with a search for lower electronic states, in the DFT code, 3 runs (162 atoms): 32 to 33 s each on one H200."]}